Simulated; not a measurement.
{"formula": "Ra2ZnMoO6", "space_group": "Fm-3m", "property": "band gap", "method": {"name": "HSE06, without phonons or spin–orbit coupling, but for the values that name the coupling", "program": "dft", "known_error": "In our tests on 25 oxides of early transition metals to which it gave 2 to 4 eV, HSE06 missed the measured gap, mostly an edge of absorption, by 0.4 eV on average, and was usually too wide."}, "notes": ["HSE06's band edges were sought on its k-mesh, at points where the ground state's bands lie at or near their edges, and where its own levels pointed to a narrower gap. So a place that symmetry doesn't fix is usually taken from those bands, and is only rough.", "The change that spin–orbit coupling makes to the gap is from HSE06 made self-consistent with it.", "Coordinates of k are in the reciprocal axes of the conventional cell.", "The remaining notes are on the crystal's structure and ground state.", "Nearly all the compounds of Ra from which the hull is built are copies of like elements' compounds, so a missing competing phase is likelier than usual."], "values": {"band_gap_eV": 3.57, "gap_type": "indirect", "valence_top_at": "near k = (0.41, 0.41, 0.04)", "conduction_bottom_at": "X", "least_direct_gap_eV": 3.66, "least_direct_gap_at": "X", "band_gap_with_spin_orbit_eV": 3.52, "least_direct_gap_with_spin_orbit_eV": 3.66}, "structure": {"cell": {"a": 8.231}, "sites": [["Ra", "8c", 0.25, 0.25, 0.25], ["Zn", "4a", 0, 0, 0], ["Mo", "4b", 0.5, 0.5, 0.5], ["O", "24e", 0.2648, 0, 0]], "relaxed_in": "r²SCAN", "starting_structure": "a guess, made by putting other elements into another crystal's structure, with its cell estimated from like compounds, by learned potentials and a fit to DFT's volumes"}, "ground_state": {"method": "r²SCAN", "program": "dft", "energy_above_hull_meV_per_atom": 11, "band_gap_eV": 2.6, "band_gap_with_spin_orbit_eV": 2.58, "magnetic_order": "none"}, "run_times": {"this_property": ["HSE06 single point with band energies, 2 runs (10 atoms, bands at 2 k-points): 9 s (4×4×4 k-mesh) and 10 s (3×3×3 k-mesh) on 16 vCPUs.", "HSE06+SOC single point with band energies (10 atoms, 3×3×3 k-mesh, bands at 2 k-points): 3.0 min on 32 vCPUs (Intel Xeon).", "Together these used 99 vCPU-minutes."]}}